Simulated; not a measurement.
{"formula": "Rb2HfSeS2", "space_group": "Cmcm", "property": "orbital make-up of the electronic states", "method": {"name": "r²SCAN+rVV10, with Löwdin's projections of the states", "program": "our DFT code", "known_error": "In our tests on 61 crystals, our DFT code and VASP agreed within 0.05 eV on a centre and 1 point on a share nine times in ten, but another choice of orbitals often changes a share by 10 to 60% of itself, and typically moves a centre by 0.1 eV, or by 0.3 for an early metal's d and 0.7 for a metal's p."}, "notes": ["Our DFT code projects the states on free atoms' orbitals, made orthogonal by Löwdin's method, and our own script averages over energy, so counts and shares are approximate.", "A shell's centre is the mean energy of the middle 80% of its filled states, over all its element's atoms, and its marks are the means around their 10% and 90% points. Its count includes its share of the bonds, so a formally empty shell has one too.", "Energies are from the valence-band top, and states are counted down to −17 eV. A shell may have gaps between its marks, so its centre is a mean and needn't be a level. Weight in a distant band can pull a mark far out, and the centre too.", "The shares of the highest filled and the lowest empty state are means over any states that are degenerate with them. Those within 0.3 eV can differ, since a flatter band nearby can outweigh that state.", "The rest of the states lies in shells that aren't named, such as most elements' outer s, or in no orbital, as between the atoms. Most metals' empty p shells aren't projected on, so their neighbours' counts and shares take in part of that weight.", "These states are calculated without spin–orbit coupling, which would split Hf 5d, Rb 4p and Se 4p.", "The remaining notes are on the crystal's structure and ground state.", "The gap in r²SCAN+rVV10 is typically 20 to 30% too narrow, by our tests."], "structure": {"cell": {"a": 12.067, "b": 9.064, "c": 6.763}, "sites": [["Rb", "8g", 0.1593, 0.1705, 0.25], ["Hf", "4c", 0, 0.5795, 0.25], ["Se", "4c", 0, 0.8516, 0.25], ["S", "8e", 0.3595, 0, 0]], "relaxed_in": "r²SCAN+rVV10", "starting_structure": "a guess, made by putting other elements into another crystal's structure, and relaxing or resizing it with learned potentials"}, "values": {"filled_shells": {"Rb 4p": {"electrons_per_atom": 6.0, "centre_eV": -10.51, "lower_mark_eV": -10.9, "upper_mark_eV": -10.4}, "Hf 5d": {"electrons_per_atom": 2.7, "centre_eV": null, "lower_mark_eV": null, "upper_mark_eV": -1.1}, "Se 4p": {"electrons_per_atom": 4.9, "centre_eV": -1.13, "lower_mark_eV": -2.0, "upper_mark_eV": -0.4}, "S 3p": {"electrons_per_atom": 4.9, "centre_eV": -2.08, "lower_mark_eV": -3.5, "upper_mark_eV": -0.6}}, "shares_within_0.3_eV_of_the_valence_band_top_percent": {"Se 4p": 57, "S 3p": 39, "Hf 5d": 2, "the rest": 2}, "shares_within_0.3_eV_of_the_conduction_band_bottom_percent": {"Hf 5d": 74, "S 3p": 10, "Se 4p": 1, "the rest": 15}, "shares_of_the_highest_filled_state_percent": {"Se 4p": 57, "S 3p": 41, "the rest": 2}, "shares_of_the_lowest_empty_state_percent": {"Hf 5d": 74, "S 3p": 8, "Se 4p": 1, "the rest": 17}}, "ground_state": {"method": "r²SCAN+rVV10", "program": "our DFT code", "energy_above_hull_meV_per_atom": 0, "magnetic_order": "none"}, "notes_on_the_results": {"notes": ["Part of Hf 5d lies far down, among the s bands, which pull its lower mark down to −10.4 eV, and can pull its centre too, which comes out at −2.95 eV, so neither is given as a value.", "The highest energy at which Rb 4p holds most of the states is −10.19 eV, and the next band begins 5.95 eV above that.", "The remaining notes are on the crystal's structure and ground state.", "The crystal's relaxation began in space group C2/c with 12 atoms in the primitive cell, and ended within 0.03 Å of the higher symmetry of space group Cmcm."]}, "run_times": {"this_property": ["Our DFT code, r²SCAN+rVV10 single point with density of states (12 atoms, 4×4×4 k-mesh, 8×8×8 k-mesh for the density of states): 17 s on 16 vCPUs (AMD EPYC)."]}}